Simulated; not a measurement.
{"formula": "Zr5GeBi3", "space_group": "P6_3/mcm", "property": "Bader charges", "method": {"name": "r²SCAN, with Bader's analysis of the density", "program": "our DFT code", "known_error": "In our tests on over 100 crystals, our DFT code's and VASP's mean charges of an element differed by 0.01 e in the median, and by about 0.3 e at most, in perchlorates, where our DFT code's match a calculation with all the electrons."}, "notes": ["Sites are numbered by element in the order of the structure's list, and are given only where an element's atoms differ by 0.05 e or more.", "A Bader charge is not an oxidation state: in a salt it's usually smaller, and in an alloy it also counts how the atoms share the space.", "Our own script averages the atoms' charges, and gives any maximum of the density on a bond between two like atoms of a non-metal or metalloid to those atoms.", "Electrons between the atoms, as in an electride, count as an atom's unless the density has a maximum there.", "The values leave out spin–orbit coupling."], "structure": {"cell": {"a": 8.829, "c": 5.959}, "sites": [["Zr", "4d", "1/3", "2/3", 0], ["Zr", "6g", 0.2601, 0, 0.25], ["Ge", "2b", 0, 0, 0], ["Bi", "6g", 0.6061, 0, 0.25]], "relaxed_in": "r²SCAN", "starting_structure": "a guess, made by putting other elements into another crystal's structure, and relaxing or resizing it with learned potentials"}, "values": {"mean_charges_e": {"Zr": 1.12, "Ge": -1.4, "Bi": -1.41}, "charges_of_unlike_sites_e": {"Zr1": 0.92, "Zr2": 1.26}, "mean_basin_volumes_Å3": {"Zr": 17.2, "Ge": 22.5, "Bi": 31.0}}, "ground_state": {"method": "r²SCAN", "program": "our DFT code", "energy_above_hull_meV_per_atom": 0, "magnetic_order": "none"}, "run_times": {"this_property": ["Our DFT code, r²SCAN single point with Bader charges (18 atoms, 324 k-points): 18 s on 16 vCPUs (AMD EPYC)."]}}